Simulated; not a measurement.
{"formula": "Ba2YBiO6", "space_group": "C2/m", "property": "elastic stiffness", "method": {"name": "r²SCAN, from the stresses under small strains with the atoms relaxed, at 0 K", "program": "dft", "known_error": "In our tests of r²SCAN on semiconductors and insulators without moments, the bulk modulus was typically 6% from the measured one (167 crystals), and the shear modulus 4%, mostly too high (57)."}, "notes": ["The values leave out spin–orbit coupling.", "The remaining notes are on the crystal's structure and ground state.", "The gap in r²SCAN is typically 20 to 30% too narrow, by our tests."], "caution": "Some of these results are doubtful; see the notes after them.", "structure": {"cell": {"a": 10.509, "b": 6.069, "c": 6.102, "beta": 125.39}, "sites": [["Ba", "4i", 0.2494, 0, 0.7468], ["Y", "2a", 0, 0, 0], ["Bi", "2d", 0, 0.5, 0.5], ["O", "4i", 0.2578, 0, 0.2054], ["O", "8j", 0.0277, 0.2566, 0.286]], "relaxed_in": "r²SCAN", "starting_structure": "a guess, made by putting other elements into another crystal's structure, and relaxing or resizing it with learned potentials"}, "values": {"bulk_modulus_GPa": null, "shear_modulus_GPa": null, "young_modulus_GPa": null, "poisson_ratio": null, "elastically_stable": null, "elastic_constants_GPa": null, "density_g_per_cm3": 7.0}, "ground_state": {"method": "r²SCAN", "program": "dft", "energy_above_hull_meV_per_atom": 0, "magnetic_order": "none"}, "notes_on_the_results": {"notes": ["A strain of about 1% moves atoms by up to 0.29 Å, too far for the stresses to be taken as linear in it, so there are no reliable elastic constants. The crystal is very soft along that motion, or unstable. Atoms of the site O2, counting that element's sites in the structure's order, move furthest, one of them roughly along [110], under the strain ε₅ = +1.5%, ε₆ = −1.5% (x along a and y in the plane of a and b).", "A linear fit to the stresses all the same gives, in GPa, C₁₁ = 224, C₁₂ = 75.9, C₁₃ = 86.4, C₂₂ = 206, C₂₃ = 88.8, C₃₃ = 219, C₄₄ = 35.4, C₅₅ = 60.6, C₆₆ = 45.7, C₁₅ = −6.8, C₂₅ = −5.4, C₃₅ = 4.0, C₄₆ = −0.8 (atoms relaxed under strains of about 1%, x along a and y in the plane of a and b). Hill's mean of those gives a bulk modulus of 128 GPa and a shear modulus of 53.1 GPa. These numbers may be far off, and don't count as results."]}, "run_times": {"this_property": ["r²SCAN relaxation in a fixed cell for the elastic constants, 8 runs (10 atoms, 5×5×5 k-mesh): from 6 s (3 steps) to 27 s (7 steps) on 16 vCPUs, summing to 2.1 min."]}}